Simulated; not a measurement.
{"formula": "La2GeWO8", "space_group": "I-4", "property": "orbital make-up of the electronic states", "method": {"name": "r²SCAN, with Löwdin's projections of the states", "program": "our DFT code", "known_error": "In our tests on 61 crystals, our DFT code and VASP agreed within 0.05 eV on a centre and 1 point on a share nine times in ten, but another choice of orbitals often changes a share by 10 to 60% of itself, and typically moves a centre by 0.1 eV, or by 0.3 for an early metal's d and 0.7 for a metal's p."}, "notes": ["Our DFT code projects the states on free atoms' orbitals, made orthogonal by Löwdin's method, and our own script averages over energy, so counts and shares are approximate.", "A shell's centre is the mean energy of the middle 80% of its filled states, over all its element's atoms, and its marks are the means around their 10% and 90% points. Its count includes its share of the bonds, so a formally empty shell has one too.", "What a shell has below the lowest energy that is counted, as in the 2s bands of N, O and F, is left out, so its count can be short.", "Energies are from the valence-band top, and states are counted down to −12 eV, or −17 for Ge 4s. A shell may have gaps between its marks, so its centre is a mean and needn't be a level. Weight in a distant band can pull a mark far out, and the centre too.", "The shares of the highest filled and the lowest empty state are means over any states that are degenerate with them. Those within 0.3 eV can differ, since a flatter band nearby can outweigh that state.", "The rest of the states lies in shells that aren't named, such as most elements' outer s, or in no orbital, as between the atoms. Most metals' empty p shells aren't projected on, so their neighbours' counts and shares take in part of that weight.", "The d shell of La is wide enough to take in part of the neighbours' states, so its weight in the filled states can be too high.", "The f shell of La is empty in the free atom, so its count is mixed in from other states, and its weight in the filled states depends much on the projection.", "r²SCAN puts the empty f levels of La too low, so their share of the lowest empty states can be too high.", "These states are calculated without spin–orbit coupling, which would split W 5d.", "The remaining notes are on the crystal's structure and ground state.", "In a wide-gap oxide of Ti, V, Nb, Ta, Mo or W, the gap in r²SCAN is typically 0 to 15% below the measured edge of absorption, by our tests."], "structure": {"cell": {"a": 5.301, "c": 11.676}, "sites": [["La", "2a", 0, 0, 0], ["La", "2c", 0, 0.5, 0.25], ["Ge", "2b", 0, 0, 0.5], ["W", "2d", 0, 0.5, 0.75], ["O", "8g", 0.1419, 0.2506, 0.8301], ["O", "8g", 0.153, 0.7652, 0.4156]], "relaxed_in": "r²SCAN", "starting_structure": "a guess, made by putting other elements into another crystal's structure, and relaxing or resizing it with learned potentials"}, "values": {"filled_shells": {"La 5d": {"electrons_per_atom": 1.1, "centre_eV": -2.89, "lower_mark_eV": -5.2, "upper_mark_eV": -0.7}, "La 4f": {"electrons_per_atom": 0.2, "centre_eV": -1.87, "lower_mark_eV": -4.4, "upper_mark_eV": -0.3}, "Ge 4s": {"electrons_per_atom": 0.6, "centre_eV": -6.01, "lower_mark_eV": -7.9, "upper_mark_eV": -5.2}, "Ge 4p": {"electrons_per_atom": 1.0, "centre_eV": -3.05, "lower_mark_eV": -4.3, "upper_mark_eV": -1.9}, "W 5d": {"electrons_per_atom": 3.1, "centre_eV": -4.77, "lower_mark_eV": -5.2, "upper_mark_eV": -3.8}, "O 2p": {"electrons_per_atom": 4.8, "centre_eV": -2.29, "lower_mark_eV": -4.9, "upper_mark_eV": -0.3}}, "shares_within_0.3_eV_of_the_valence_band_top_percent": {"O 2p": 95, "La 5d": 2, "La 4f": 1, "the rest": 2}, "shares_within_0.3_eV_of_the_conduction_band_bottom_percent": {"W 5d": 58, "O 2p": 26, "La 5d": 6, "La 4f": 5, "the rest": 4}, "shares_of_the_highest_filled_state_percent": {"O 2p": 96, "La 5d": 1, "La 4f": 1, "the rest": 2}, "shares_of_the_lowest_empty_state_percent": {"W 5d": 59, "O 2p": 24, "La 5d": 11, "La 4f": 3, "the rest": 2}}, "ground_state": {"method": "r²SCAN", "program": "our DFT code", "energy_above_hull_meV_per_atom": 0, "magnetic_order": "none"}, "run_times": {"this_property": ["Our DFT code, r²SCAN single point with density of states (12 atoms, 5×5×5 k-mesh, 12×12×12 k-mesh for the density of states): 22 s on 16 vCPUs (AMD EPYC)."]}}